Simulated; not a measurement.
{"material": "Pm-3m LaCd(111) on Cmc2₁ Si₂N₂O(100)", "family": "metals on semiconductors and insulators", "design": {"substrate": "Si2N2O", "film": "LaCd", "fit": 1}, "method": "One abrupt interface between two stoichiometric slabs in vacuum, at 0 K, with the film strained to the substrate. Indices are on the axes of each space group's standard setting. Each crystal was relaxed beforehand in r²SCAN+rVV10 in VASP. The learned potential PET-MAD ranked its faces and endings, and with D3 chose the arrangement, and but for magnetic metals and some other magnets set the film's thinning and inner displacements and each slab's far face, which DFT holds as they are. r²SCAN+rVV10 in our DFT code (PAW, 480 eV, dipole correction) relaxed up to 6 Å on each side of the interface, and the same atoms of each slab alone, for up to three pairs of endings. The values are those of the pair with the highest work of separation less the cost of its two cuts, which is the potential's less what the bare slabs gain in DFT. That pair's bare substrate is then looked up in a table, made once beforehand, of the slabs that this library's calculations relaxed for the same cut of that face. The lowest in the same cell and on the same k-mesh is taken, unless one on another mesh, or in a smaller cell that tiles this one, is clearly lower. Any with more paired anions is passed over. The table's slab is run as it stands, in this cell and on this k-mesh, and here it's 0.29 J/m² lower than the search's own. So the work of separation, the substrate's bare levels and the dipole are that slab's. The bare film is the search's own, and may not be its lowest. The field that carries the joined cell's band edges to the interface is still fitted with the search's own slab. Band edges are those of the unstrained bulk crystals in HSE06, plus any spin–orbit shift, lined up by the atoms' potentials in each slab's middle, and followed to the interface along any field there.", "check_against_measurements": {"summary": "The barriers were compared with published measurements on 249 pairs, whatever face was measured and with a pair's two barriers related by its measured gap, and were 0.45 eV off for electrons and 0.53 for holes (root mean square), with the largest misses on wide gaps. Their differences between two substrates under one metal beat predicting none, though for electrons only narrowly without the gaps of over 5 eV, but those between two metals on one substrate didn't: they were 0.44 eV off against 0.38, though 70% of those measured at 0.2 eV or more had the right sign. The works were compared with those of 62 pairs, mostly from liquid drops on ceramics or glass and then raised by 28% (the median by which the solid metals' calculated surface energies exceed their liquids' measured surface tensions), and were 0.76 J/m² too high on average, most of all on nitrides, SiC and diamond, and their differences were worse than predicting none (1.04 against 0.54 J/m²). The dipole is unchecked. Where two metals' barriers were calculated to differ by 0.65 eV or more, the measured difference was typically a third of that, so a ranking of metals is the calculation's, and may not hold in real contacts. The 25 electron barriers that were calculated at 0.6 eV or less, with 1.5 eV or more for holes, were 0.5 eV too low on average. About a fifth of the library was added after this comparison: most of its magnets, ordered alloys and semimetals, every crystal of over 24 atoms, and those with Pr, Nd or a noble gas. Eleven electron barriers with those metals, seven of them Cr's, were then 0.77 eV off, or 0.43 without Cr on BN, which was 2.2 eV too low. Three more were stopped unfinished.", "properties": {"electron barrier": {"bar": "missed, with an error in a change of substrate of 0.63 eV, against a bar of 0.40 and 1.31 for predicting no change", "least_change_taken_as_resolved": "0.65 eV"}, "hole barrier": {"bar": "missed, with an error in a change of substrate of 0.80 eV, against a bar of 0.40 and 1.71 for predicting no change", "least_change_taken_as_resolved": "0.8 eV"}}, "failed": {"a barrier's change between two metals on one substrate": "an error of 0.44 eV, against a bar of 0.40 and 0.38 for predicting no change", "work of separation": "an error in a change of 1.04 J/m², against a bar of 0.45 and 0.54 for predicting no change"}}, "known_limit": "Against measurements of liquid metals on crystals with a gap, this method's works of separation did worse than predicting no change. They are those of ideal, clean faces, and can be many times the measured ones, above all on diamond, SiC and nitrides.", "warnings": ["Nothing tests how far the two crystals would react in time, or whether this interface could be grown. Other faces, endings or oxygen contents can give very different values."], "caution": "Some of these results are doubtful; see the notes after them.", "substrate": {"formula": "Si2N2O", "space_group": "Cmc2_1", "lattice_lengths_A": [8.874, 5.489, 4.849], "face": "(100)", "cells_in_the_ending": 1, "outer_planes_before_relaxing": "O, Si₂ at 1.6 Å, N₂ at 1.9 Å, N₂ at 2.5 Å (the cut goes through a plane of O₂, and leaves it partly filled, with O)", "on_the_relaxed_bare_face": "each element's outermost atom lies at a depth of 0.0 Å for O, 1.2 Å for Si and 1.4 Å for N", "hse06_gap_eV": 6.65, "r2scan_rvv10_gap_without_spin_orbit_coupling_eV": 5.54, "spin_orbit_coupling_included": false, "bare_ionisation_energy_eV": 8.06, "bare_electron_affinity_eV": 1.41}, "film": {"formula": "LaCd", "space_group": "Pm-3m", "lattice_lengths_A": [3.905, 3.905, 3.905], "face": "(111)", "cells_in_the_ending": 1, "outer_planes_before_relaxing": "La, Cd at 1.1 Å, La at 2.3 Å", "on_the_relaxed_bare_face": "each element's outermost atom lies at a depth of 0.0 Å for La and 0.9 Å for Cd", "note": "The lattice lengths are the unstrained crystal's, and the bare levels the strained film's.", "bare_work_function_eV": 2.53}, "fit": "2 cells of LaCd(111) on 2 of Si₂N₂O(100), with [10-1] along [010], in 53.2 Å² and 124 atoms; the film is strained by +1.4% and −0.6% in the plane and −0.2% along its normal", "values": {"electron_barrier_eV": 2.92, "hole_barrier_eV": 3.73, "work_of_separation_J_per_m2": 2.83, "shortest_distance_across_A": 2.38, "interface_dipole_eV": -1.81}, "standard_errors": {}, "definitions": {"electron_barrier_eV": "The substrate's conduction edge less the Fermi level.", "hole_barrier_eV": "The Fermi level less the substrate's valence edge.", "work_of_separation_J_per_m2": "The energy to part the interface into two relaxed slabs, with the film still strained.", "shortest_distance_across_A": "The shortest distance between an atom of the substrate and one of the film.", "interface_dipole_eV": "How far joining raises the film's levels against the substrate's, from where a common vacuum level puts them."}, "search": ["the learned potential PET-MAD, with D3's dispersion, relaxed 32 placings of 2 pairs of endings, and has a work of separation of 3.09 J/m² for this one, against its own bare slabs", "Si₂N₂O ends, before relaxing and in one cell of its face, in O, Si₂ at 1.6 Å, N₂ at 1.9 Å, N₂ at 2.5 Å (the cut goes through a plane of O₂, and leaves it partly filled, with O)", "LaCd ends, before relaxing and in one cell of its face, in La, Cd at 1.1 Å, La at 2.3 Å"], "other_endings": ["with LaCd ending in Cd, La at 1.1 Å, Cd at 2.3 Å, the search's own cells rank 0.21 J/m² behind in the same DFT, and that pair was taken no further"], "bonding": "shortest distance across 2.38 Å (La–O, the film's atom first); contacts within 1.17 times their covalent radii and 0.7 Å of both atoms' shortest: La–O 7.5 per nm² at 2.38–2.53 Å, La–N 3.8 per nm² at 2.80–2.99 Å, La–Si 3.8 per nm² at 2.95–3.04 Å", "structure": {"cell_A": [[0.0, 5.489, 0.0], [-9.698, 0.0, 0.0], [0.0, 0.0, 48.0]], "symbols": "O Si Si N N N N Si Si O O Si Si N N N N Si Si O O Si Si N N N N Si Si O O Si Si N N N N Si Si O O Si Si N N N N Si Si O O Si Si N N N N Si Si O O Si Si N N N N Si Si O O Si Si N N N N Si Si O O Si Si N N N N Si Si O O Si Si N N N N Si Si O Cd La Cd La Cd La Cd La Cd La Cd La Cd La Cd La Cd La Cd La Cd La Cd La", "substrate_atoms": 100, "positions_from_the_learned_potential_A": [[-4.51, 1.61, 6.57], [-9.64, 1.88, 8.03], [-2.45, 3.49, 8.59], [-1.63, 2.06, 8.61], [-4.09, 3.45, 8.63], [-4.1, 0.74, 9.22], [-1.65, 4.84, 9.13], [-2.44, 0.85, 9.53], [-9.67, 4.72, 9.53], [-4.63, 4.32, 11.1], [-2.14, 1.15, 11.1], [-0.0, 4.66, 12.67], [-2.43, 0.83, 12.67], [-1.68, 4.81, 13.03], [-4.1, 0.68, 13.03], [-4.1, 3.43, 13.61], [-1.68, 2.06, 13.61], [-2.43, 3.57, 13.97], [-0.0, 1.91, 13.97], [-4.59, 1.57, 15.54], [-2.17, 3.92, 15.54], [-0.0, 1.91, 17.1], [-2.43, 3.57, 17.1], [-1.68, 2.06, 17.47], [-4.1, 3.43, 17.47], [-4.1, 0.68, 18.04], [-1.68, 4.81, 18.04], [-2.43, 0.83, 18.41], [-0.0, 4.66, 18.41], [-4.59, 4.32, 19.97], [-2.17, 1.17, 19.97], [-0.0, 4.66, 21.54], [-2.43, 0.83, 21.54], [-1.68, 4.81, 21.9], [-4.1, 0.68, 21.9], [-4.1, 3.43, 22.48], [-1.68, 2.06, 22.48], [-2.43, 3.57, 22.84], [-0.0, 1.91, 22.84], [-4.62, 1.56, 24.42], [-2.16, 3.95, 24.4], [-9.7, 1.96, 25.95], [-2.43, 3.64, 25.96], [-1.65, 2.14, 26.34], [-4.1, 3.45, 26.3], [-4.12, 0.73, 26.98], [-1.7, 4.89, 26.9], [-2.42, 0.92, 27.29], [-0.05, 4.72, 27.44], [-2.23, 1.38, 28.87], [-9.36, 1.61, 6.57], [-4.79, 1.88, 8.03], [-7.3, 3.49, 8.59], [-6.48, 2.06, 8.61], [-8.94, 3.45, 8.63], [-8.95, 0.74, 9.22], [-6.49, 4.84, 9.13], [-7.29, 0.85, 9.53], [-4.82, 4.72, 9.53], [-9.47, 4.32, 11.1], [-6.99, 1.15, 11.1], [-4.85, 4.66, 12.67], [-7.27, 0.83, 12.67], [-6.52, 4.81, 13.03], [-8.95, 0.68, 13.03], [-8.95, 3.43, 13.61], [-6.52, 2.06, 13.61], [-7.27, 3.57, 13.97], [-4.85, 1.91, 13.97], [-9.44, 1.57, 15.54], [-7.02, 3.92, 15.54], [-4.85, 1.91, 17.1], [-7.27, 3.57, 17.1], [-6.52, 2.06, 17.47], [-8.95, 3.43, 17.47], [-8.95, 0.68, 18.04], [-6.52, 4.81, 18.04], [-7.27, 0.83, 18.41], [-4.85, 4.66, 18.41], [-9.44, 4.32, 19.97], [-7.02, 1.17, 19.97], [-4.85, 4.66, 21.54], [-7.27, 0.83, 21.54], [-6.52, 4.81, 21.9], [-8.95, 0.68, 21.9], [-8.95, 3.43, 22.48], [-6.52, 2.06, 22.48], [-7.27, 3.57, 22.84], [-4.85, 1.91, 22.84], [-9.41, 1.59, 24.42], [-7.07, 3.89, 24.43], [-4.86, 1.93, 25.97], [-7.28, 3.59, 26.0], [-6.52, 2.09, 26.4], [-8.95, 3.45, 26.46], [-8.97, 0.78, 27.01], [-6.53, 4.84, 26.89], [-7.25, 0.83, 27.35], [-4.86, 4.59, 27.37], [-7.13, 1.11, 28.97], [-2.84, 2.79, 41.43], [-1.18, 0.04, 40.55], [-9.25, 2.79, 39.66], [-2.77, 2.79, 38.31], [-1.14, 0.06, 37.26], [-9.21, 2.8, 36.15], [-2.75, 2.8, 35.02], [-1.05, 0.07, 33.93], [-9.09, 2.92, 32.61], [-2.64, 2.66, 31.78], [-1.0, 5.21, 30.74], [-9.37, 2.36, 29.22], [-7.69, 0.05, 41.43], [-6.03, 2.79, 40.55], [-4.4, 0.05, 39.66], [-7.62, 0.05, 38.31], [-5.99, 2.8, 37.26], [-4.36, 0.06, 36.15], [-7.59, 0.06, 35.02], [-5.99, 2.74, 33.95], [-4.3, 5.41, 32.86], [-7.6, 0.27, 31.47], [-5.8, 3.32, 30.91], [-4.46, 0.74, 29.7]], "relaxed_positions_A": [[-4.51, 1.61, 6.57], [-9.64, 1.88, 8.03], [-2.45, 3.49, 8.59], [-1.63, 2.06, 8.61], [-4.09, 3.45, 8.63], [-4.1, 0.74, 9.22], [-1.65, 4.84, 9.13], [-2.44, 0.85, 9.53], [-9.67, 4.72, 9.53], [-4.63, 4.32, 11.1], [-2.14, 1.15, 11.1], [-0.0, 4.66, 12.67], [-2.43, 0.83, 12.67], [-1.68, 4.81, 13.03], [-4.1, 0.68, 13.03], [-4.1, 3.43, 13.61], [-1.68, 2.06, 13.61], [-2.43, 3.57, 13.97], [-0.0, 1.91, 13.97], [-4.59, 1.57, 15.54], [-2.17, 3.92, 15.54], [-0.0, 1.91, 17.1], [-2.43, 3.57, 17.1], [-1.68, 2.06, 17.47], [-4.1, 3.43, 17.47], [-4.1, 0.68, 18.04], [-1.68, 4.81, 18.04], [-2.43, 0.83, 18.41], [-0.0, 4.66, 18.41], [-4.59, 4.32, 19.97], [-2.17, 1.17, 19.97], [-0.0, 4.66, 21.54], [-2.43, 0.83, 21.54], [-1.68, 4.81, 21.9], [-4.1, 0.68, 21.9], [-4.1, 3.43, 22.48], [-1.68, 2.06, 22.48], [-2.43, 3.57, 22.84], [-0.0, 1.91, 22.84], [-4.64, 1.57, 24.43], [-2.19, 3.99, 24.38], [-9.7, 1.95, 25.92], [-2.47, 3.63, 25.94], [-1.68, 2.11, 26.21], [-4.14, 3.46, 26.32], [-4.11, 0.73, 26.99], [-1.71, 4.84, 26.87], [-2.4, 0.89, 27.17], [-0.05, 4.67, 27.44], [-2.01, 1.3, 28.71], [-9.36, 1.61, 6.57], [-4.79, 1.88, 8.03], [-7.3, 3.49, 8.59], [-6.48, 2.06, 8.61], [-8.94, 3.45, 8.63], [-8.95, 0.74, 9.22], [-6.49, 4.84, 9.13], [-7.29, 0.85, 9.53], [-4.82, 4.72, 9.53], [-9.47, 4.32, 11.1], [-6.99, 1.15, 11.1], [-4.85, 4.66, 12.67], [-7.27, 0.83, 12.67], [-6.52, 4.81, 13.03], [-8.95, 0.68, 13.03], [-8.95, 3.43, 13.61], [-6.52, 2.06, 13.61], [-7.27, 3.57, 13.97], [-4.85, 1.91, 13.97], [-9.44, 1.57, 15.54], [-7.02, 3.92, 15.54], [-4.85, 1.91, 17.1], [-7.27, 3.57, 17.1], [-6.52, 2.06, 17.47], [-8.95, 3.43, 17.47], [-8.95, 0.68, 18.04], [-6.52, 4.81, 18.04], [-7.27, 0.83, 18.41], [-4.85, 4.66, 18.41], [-9.44, 4.32, 19.97], [-7.02, 1.17, 19.97], [-4.85, 4.66, 21.54], [-7.27, 0.83, 21.54], [-6.52, 4.81, 21.9], [-8.95, 0.68, 21.9], [-8.95, 3.43, 22.48], [-6.52, 2.06, 22.48], [-7.27, 3.57, 22.84], [-4.85, 1.91, 22.84], [-9.38, 1.55, 24.39], [-7.03, 3.88, 24.43], [-4.88, 1.93, 26.01], [-7.28, 3.6, 26.02], [-6.54, 2.08, 26.45], [-8.96, 3.45, 26.37], [-9.02, 0.75, 26.98], [-6.55, 4.84, 26.96], [-7.31, 0.83, 27.38], [-4.86, 4.62, 27.45], [-7.35, 1.12, 29.0], [-2.69, 2.8, 41.67], [-1.03, 0.06, 40.79], [-9.1, 2.81, 39.89], [-2.62, 2.81, 38.54], [-0.99, 0.07, 37.49], [-9.06, 2.81, 36.38], [-2.6, 2.81, 35.26], [-0.89, 0.11, 34.1], [-8.93, 2.92, 32.74], [-2.63, 2.63, 32.14], [-0.79, 5.04, 31.03], [-9.59, 2.26, 29.27], [-7.54, 0.06, 41.67], [-5.88, 2.8, 40.79], [-4.25, 0.06, 39.89], [-7.47, 0.06, 38.54], [-5.84, 2.81, 37.49], [-4.21, 0.07, 36.38], [-7.44, 0.07, 35.26], [-5.91, 2.79, 34.06], [-4.27, 5.43, 33.18], [-7.26, 0.26, 31.3], [-5.54, 3.05, 30.82], [-3.8, 0.32, 29.94]], "largest_force_eV_per_A": 0.063}, "notes_on_the_results": {"warnings": ["Alone, the slab of Si₂N₂O has states deep in its gap, as a face that isn't fully reconstructed does. Its bare levels, the dipole and the work may therefore be far from a real surface's, and so may the line-up where the crystals hardly bond.", "Alone, the slab of Si₂N₂O has rearranged, moving an atom of O by 1.6 Å. Its bare levels are that slab's, and the work is measured against it.", "In the joined cell, through much of the slab of LaCd, some distances between neighbours have changed by about 0.3 Å beyond any strain, so it may no longer have the structure that is named.", "The method joins the film to the table's slab again only where under 0.5 J/m² of work is left, so this joined cell is the search's own, and may not be the lowest. A lower one would have a higher work, and could have another line-up and dipole.", "The comparison with measurements had each search's own bare slabs and joined cell, so it doesn't test a work that is found this way."]}, "run_times": ["structure search with the learned potential PET-MAD and D3 (124 atoms): 364 s on 16 vCPUs (AMD EPYC).", "r²SCAN+rVV10 potentials and edges of a bulk crystal in our DFT code (10 atoms): 12 s on 16 vCPUs (AMD EPYC).", "HSE06 band edges of a bulk crystal in our DFT code (10 atoms): 7 s on 16 vCPUs (AMD EPYC).", "r²SCAN+rVV10 relaxation of a slab in our DFT code, 5 runs (24 to 124 atoms): 41 to 442 s each on 16 vCPUs (AMD EPYC, Intel Xeon).", "r²SCAN+rVV10 single point of a slab in our DFT code, 5 runs (24 to 124 atoms): 42 to 564 s each on 16 vCPUs (AMD EPYC, Intel Xeon).", "r²SCAN+rVV10 single point of the table's slab in our DFT code (100 atoms): 106 s on 16 vCPUs (Intel Xeon).", "HSE06 band edges of Si₂N₂O, at listed points and over the zone, in our DFT code (10 atoms): 11 s on 16 vCPUs (AMD EPYC)."]}